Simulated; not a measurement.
{"subject": "Diffusion of C along the Σ5 (210)[001] symmetric tilt boundary of Cu (fcc)", "series": ["Solutes and the host's own atoms diffusing along the Σ5 (210)[001] symmetric tilt boundary of Cu (fcc), in which the moving element changes", "Diffusion of C along grain boundaries of Cu (fcc), in which the boundary changes", "Diffusion of C along the Σ5 (210)[001] symmetric tilt boundary of metals, in which the host changes"], "method": "Plane-wave PAW r²SCAN, at a cutoff of 450 eV, with no spin–orbit coupling, zero-point energy, tunnelling or entropy. The periodic cell has 180 sites and one defect, 8.8 Å from its images. Its size is fixed, as are the atoms at its second boundary, 12.3 Å away. The perfect crystal's cell has 108 sites, and meshes that are about as dense. A learned potential proposed the defect's forms and the hops between them, some of several atoms at once, within about 4.5 Å of the boundary. An optimiser of ours then relaxed on r²SCAN's forces the forms that might be lowest, and the forms and saddles of the lowest routes, aiming at 0.03 eV/Å, on 4 k-points and with a Gaussian smearing of 0.25 eV. Those runs had no spin. Hops in which atoms pass from site to site in a ring round the cell were left out. Each relaxed hop was traced from end to end, in steps that move no atom by more than about 1 Å, so a short one may have no points but its ends and its top. No frequencies were calculated. Each energy is a single point on 27 k-points, with a search for lower electronic states, extrapolated from a smearing of 0.15 eV. There the program solves a few k-points and interpolates to the rest, and the search's trials take a coarser mesh. The other methods are such single points on r²SCAN's deciding structures, on 27 k-points, scaled to their own volume of Cu: PBEsol (390 eV, lengths × 0.9964) and RPBE (390 eV, lengths × 1.0269). Lengths, charges and moments are r²SCAN's. A route is a chain of hops that carries C on without end, at least partly along the named direction, and its migration barrier is its highest point over that defect's lowest form. Each activation energy counts from the lowest state in its own cell, so where the boundary binds the mover it can have a higher one than the crystal and still carry more. An activation energy adds the cost of forming that defect from the lowest state of C in the same cell, with the host's atoms taken from or given to the perfect crystal. C was made to travel only as an interstitial.", "known_errors": "In random cases without a gap, a second search, twice as hard and on another potential, changed the easiest direction's value by 0.03 eV on average (2% of the mean value), and by over 0.1 eV in 4 of 32, and the other direction's by 0.02 eV on average (1% of the mean value), and by over 0.1 eV in 3 of 32. In tests, mostly of metals' grain boundaries, a new search in a cell of about twice the area changed the easiest direction's value by 0.15 eV on average (8% of the mean value), and by over 0.1 eV in 7 of 12, and the other direction's by 0.13 eV on average (6% of the mean value), and by over 0.1 eV in 3 of 11. One ordered boundary or interface at 0 K isn't a real one, which is more disordered and has many routes.", "lab_check": "This sort missed its lab check, of activation energies in metals. Differences between guests in one metal were off by 0.41 eV, or 148% of their measured size. Differences between metals' self-diffusion were off by 0.50 eV, or 54% of their measured size. Most guests' measurements are of the triple product, which includes segregation, and were compared with the route's top over the guest in the perfect crystal. The median of three of our higher-energy boundaries stood for a polycrystal. Each was taken in its easiest direction, though a real polycrystal needs the harder ones too.", "clean_boundary": {"method": "r²SCAN", "crystal": "fcc", "sigma": 5, "disorientation_deg": 36.87, "energy_J_m2": 0.999, "excess_volume_A": 0.35, "work_of_separation_J_m2": 2.86, "roomiest_hole_radius_A": 2.02, "roomiest_hole_radius_in_the_bulk_A": 1.79, "repeat_in_coincidence_cells": 1, "found_by": "A search of 1,082 trials on interatomic potentials, ranked by the learned PET-MAD, varied the grains' slide, the boundary's number of atoms and its repeat, at the crystal's composition. r²SCAN relaxed the lowest candidates, and this is the lowest of those that ended soundly, or the simplest that ties with it."}, "in_the_perfect_crystal": [{"defect": "C on a site", "searched": {"PET-MAD": {"starts": 5, "forms": 1}, "r²SCAN": {"forms": 1}}, "forms": [{"form": "A", "C": {"neighbours_A": {"Cu": [1.89, 1.89, 1.89, 1.89, 2.04]}, "next_atom_beyond_those_A": 2.96, "Voronoi_volume_A3": 9.7, "from_the_nearest_Cu_site_A": 1.55, "Bader_charge_e": -0.89}, "over_the_lowest_form_eV": {"r²SCAN": 0.0}}], "lowest_form_over_the_lowest_state_of_C_here_eV": {"r²SCAN": 1.0, "PBEsol": 1.09, "RPBE": 0.93}}, {"defect": "C as an interstitial", "searched": {"PET-MAD": {"starts": 19, "forms": 1, "paths": 3}, "r²SCAN": {"forms": 1, "paths": 1}}, "forms": [{"form": "A", "C": {"neighbours_A": {"Cu": [1.9, 1.91, 1.91, 1.91, 1.91, 1.91]}, "next_atom_beyond_those_A": 3.13, "Voronoi_volume_A3": 6.9, "Bader_charge_e": -1.01}, "over_the_lowest_form_eV": {"r²SCAN": 0.0}}], "lowest_form_over_the_lowest_state_of_C_here_eV": {"r²SCAN": 0.0, "PBEsol": 0.0, "RPBE": 0.0}, "main_hops": [{"hop": 1, "between_forms": ["A", "A"], "atoms_that_move_A": [["C", 2.53]], "C_at_the_top": {"neighbours_A": {"Cu": [1.78, 1.78, 2.07, 2.07, 2.08, 2.08]}, "next_atom_beyond_those_A": 2.88, "Voronoi_volume_A3": 7.6, "Bader_charge_e": -0.94}, "top_over_its_two_ends_eV": {"r²SCAN": [1.16, 1.16]}, "top_over_the_lowest_form_eV": {"r²SCAN": 1.16}}], "lowest_route_in_any_direction": {"hops_in_a_repeat": 1, "repeat_A": 2.53, "highest_hop": 1, "migration_barrier_eV": {"r²SCAN": 1.16, "PBEsol": 1.2, "RPBE": 1.06}}}], "at_the_boundary": [{"defect": "C on a site", "searched": {"PET-MAD": {"starts": 22, "forms": 9}, "r²SCAN": {"forms": 2}}, "forms": [{"form": "A", "C": {"height_A": 1.51, "neighbours_A": {"Cu": [2.02, 2.03, 2.1, 2.11, 2.12, 2.15, 2.17]}, "next_atom_beyond_those_A": 2.83, "Voronoi_volume_A3": 8.4, "from_the_nearest_Cu_site_A": 0.43, "Bader_charge_e": -1.0}, "over_the_lowest_form_eV": {"r²SCAN": 0.0}}], "lowest_form_over_the_lowest_state_of_C_here_eV": {"r²SCAN": 0.34, "PBEsol": 0.34, "RPBE": 0.28}}, {"defect": "C as an interstitial", "searched": {"PET-MAD": {"starts": 80, "forms": 12, "paths": 243}, "r²SCAN": {"forms": 2, "paths": 3, "further_tops_looked_at": 8}}, "forms": [{"form": "A", "C": {"height_A": 0.0, "neighbours_A": {"Cu": [2.04, 2.06, 2.06, 2.11, 2.11, 2.11, 2.11]}, "next_atom_beyond_those_A": 2.83, "Voronoi_volume_A3": 8.3, "Bader_charge_e": -0.99}, "over_the_lowest_form_eV": {"r²SCAN": 0.0}}, {"form": "B", "C": {"height_A": 0.0, "neighbours_A": {"Cu": [1.94, 1.94, 1.94, 1.94, 1.96, 1.96]}, "next_atom_beyond_those_A": 3.24, "Voronoi_volume_A3": 7.8, "Bader_charge_e": -0.99}, "over_the_lowest_form_eV": {"r²SCAN": 0.12}}], "lowest_form_over_the_lowest_state_of_C_here_eV": {"r²SCAN": 0.0, "PBEsol": 0.0, "RPBE": 0.0}, "main_hops": [{"hop": 1, "between_forms": ["A", "A"], "atoms_that_move_A": [["C", 3.58]], "C_at_the_top": {"height_A": 0.03, "neighbours_A": {"Cu": [1.88, 1.9, 1.91, 2.04, 2.06]}, "next_atom_beyond_those_A": 2.47, "Voronoi_volume_A3": 8.6, "Bader_charge_e": -0.91}, "top_over_its_two_ends_eV": {"r²SCAN": [0.6, 0.6]}, "top_over_the_lowest_form_eV": {"r²SCAN": 0.6}}, {"hop": 2, "between_forms": ["A", "B"], "atoms_that_move_A": [["C", 2.15]], "C_at_the_top": {"height_A": 0.0, "neighbours_A": {"Cu": [1.89, 1.89, 1.97, 1.99]}, "next_atom_beyond_those_A": 2.61, "Voronoi_volume_A3": 9.0, "Bader_charge_e": -0.91}, "top_over_its_two_ends_eV": {"r²SCAN": [0.63, 0.51]}, "top_over_the_lowest_form_eV": {"r²SCAN": 0.63}}, {"hop": 3, "between_forms": ["A", "B"], "atoms_that_move_A": [["C", 2.57]], "C_at_the_top": {"height_A": 0.7, "neighbours_A": {"Cu": [1.85, 1.86, 1.96, 1.98, 1.99]}, "next_atom_beyond_those_A": 2.79, "Voronoi_volume_A3": 8.8, "Bader_charge_e": -0.89}, "top_over_its_two_ends_eV": {"r²SCAN": [0.92, 0.8]}, "top_over_the_lowest_form_eV": {"r²SCAN": 0.92}}], "lowest_route_along_[001]": {"hops_in_a_repeat": 1, "repeat_A": {"[001]": 3.58, "[1-20]": 0.0}, "highest_hop": 1, "migration_barrier_eV": {"r²SCAN": 0.6, "PBEsol": 0.65, "RPBE": 0.46}}, "lowest_route_along_[1-20]": {"hops_in_a_repeat": 2, "repeat_A": {"[001]": 1.79, "[1-20]": 4.0}, "highest_hop": 3, "migration_barrier_eV": {"r²SCAN": 0.92, "PBEsol": 1.0, "RPBE": 0.71}}}], "result": {"in the perfect crystal": {"carried_in_r²SCAN_by": "C as an interstitial", "activation_energy_eV": {"r²SCAN": 1.16, "PBEsol": 1.2, "RPBE": 1.06}}, "along [001]": {"carried_in_r²SCAN_by": "C as an interstitial", "activation_energy_eV": {"r²SCAN": 0.6, "PBEsol": 0.65, "RPBE": 0.46}}, "along [1-20]": {"carried_in_r²SCAN_by": "C as an interstitial", "activation_energy_eV": {"r²SCAN": 0.92, "PBEsol": 1.0, "RPBE": 0.71}}, "segregation_energy_eV_negative_if_bound": {"r²SCAN": -0.82, "PBEsol": -0.86, "RPBE": -0.53}, "easiest_top_over_the_lowest_state_in_the_perfect_crystal_eV": {"r²SCAN": -0.22, "PBEsol": -0.22, "RPBE": -0.07}, "easiest_direction_less_the_perfect_crystal_eV": {"r²SCAN": -0.56, "PBEsol": -0.55, "RPBE": -0.6}, "agreement": "The methods agree on the sign. In r²SCAN, PBEsol and RPBE the activation energy is lower along the boundary. They span 0.05 eV, or 8% of the largest.", "with_the_segregation_energy_counted": {"about": "That difference plus the segregation energy is the change in the activation energy of the flux of C, while it's dilute and in equilibrium with the perfect crystal. A strongly bound one soon fills its sites, and then gains less.", "easiest_direction_less_the_perfect_crystal_eV": {"r²SCAN": -1.38, "PBEsol": -1.42, "RPBE": -1.13}, "agreement": "The methods agree on the sign. In r²SCAN, PBEsol and RPBE that flux has a lower activation energy along the boundary. They span 0.29 eV, or 20% of the largest."}, "log10_rates": {"about": "The common logarithm of (kT/h) exp(−E/kT), per second, with that activation energy as E. The prefactor is assumed, and entropies and correlation are left out, so it may be off by a few powers of ten.", "at_100_C": {"easiest direction": {"r²SCAN": 4.8, "PBEsol": 4.1, "RPBE": 6.7, "spread": 2.6}, "perfect crystal": {"r²SCAN": -2.8, "PBEsol": -3.3, "RPBE": -1.4, "spread": 1.9}}, "at_400_C": {"easiest direction": {"r²SCAN": 8.7, "PBEsol": 8.3, "RPBE": 9.7, "spread": 1.4}, "perfect crystal": {"r²SCAN": 4.5, "PBEsol": 4.2, "RPBE": 5.2, "spread": 1.0}}}}, "structures": {"of": "C as an interstitial, at the boundary, relaxed in r²SCAN", "cell_A": [[10.727, 0.0, 0.0], [3.5757, 7.9954, 0.0], [0.0, 0.0, 24.6857]], "boundary_at_z_A": 12.34, "symbols": "Cu Cu Cu Cu Cu Cu Cu Cu Cu Cu Cu Cu Cu Cu Cu Cu Cu Cu Cu Cu Cu Cu Cu Cu Cu Cu Cu Cu Cu Cu Cu Cu Cu Cu Cu Cu Cu Cu Cu Cu Cu Cu Cu Cu Cu Cu Cu Cu Cu Cu Cu Cu Cu Cu Cu Cu Cu Cu Cu Cu Cu Cu Cu Cu Cu Cu Cu Cu Cu Cu Cu Cu Cu Cu Cu Cu Cu Cu Cu Cu Cu Cu Cu Cu Cu Cu Cu Cu Cu Cu Cu Cu Cu Cu Cu Cu Cu Cu Cu Cu Cu Cu Cu Cu Cu Cu Cu Cu Cu Cu Cu Cu Cu Cu Cu Cu Cu Cu Cu Cu Cu Cu Cu Cu Cu Cu Cu Cu Cu Cu Cu Cu Cu Cu Cu Cu Cu Cu Cu Cu Cu Cu Cu Cu Cu Cu Cu Cu Cu Cu Cu Cu Cu Cu Cu Cu Cu Cu Cu Cu Cu Cu Cu Cu Cu Cu Cu Cu Cu Cu Cu Cu Cu Cu Cu Cu Cu Cu Cu Cu C", "lowest_form_A": [[-0.89, 3.9, 0.0], [0.89, 2.36, 1.13], [2.68, 0.77, 1.67], [2.68, 0.77, 23.01], [0.89, 2.36, 23.55], [2.68, 3.9, 0.0], [4.47, 2.36, 1.13], [6.26, 0.77, 1.67], [6.26, 0.77, 23.01], [4.47, 2.36, 23.55], [0.89, 7.9, 0.0], [2.68, 6.36, 1.13], [4.47, 4.77, 1.67], [4.47, 4.77, 23.01], [2.68, 6.36, 23.55], [6.26, 3.9, 0.0], [8.04, 2.36, 1.13], [9.83, 0.77, 1.67], [9.83, 0.77, 23.01], [8.04, 2.36, 23.55], [4.47, 7.9, 0.0], [6.26, 6.36, 1.13], [8.04, 4.77, 1.67], [8.04, 4.77, 23.01], [6.26, 6.36, 23.55], [8.04, 7.9, 0.0], [9.83, 6.36, 1.13], [11.62, 4.77, 1.67], [11.62, 4.77, 23.01], [9.83, 6.36, 23.55], [-0.89, 3.2, 2.56], [0.9, 1.57, 3.4], [0.89, 3.98, 4.16], [-0.9, 2.38, 4.96], [0.9, 0.78, 5.77], [0.89, 3.18, 6.55], [2.68, 1.58, 7.37], [0.9, -0.02, 8.16], [0.89, 2.4, 8.93], [2.66, 0.77, 9.79], [-0.9, 3.24, 10.71], [0.83, 1.59, 11.2], [2.65, 0.07, 12.34], [0.83, 1.59, 13.49], [-0.9, 3.24, 13.98], [2.66, 0.77, 14.9], [0.89, 2.4, 15.76], [0.91, -0.02, 16.52], [2.68, 1.58, 17.32], [0.89, 3.18, 18.13], [0.9, 0.78, 18.91], [-0.9, 2.39, 19.73], [0.89, 3.98, 20.53], [0.89, 1.57, 21.28], [-0.89, 3.2, 22.13], [2.68, 3.2, 2.56], [4.47, 1.57, 3.4], [4.47, 3.98, 4.15], [2.68, 2.38, 4.96], [4.47, 0.78, 5.78], [4.47, 3.18, 6.56], [6.26, 1.57, 7.37], [4.47, -0.02, 8.19], [4.47, 2.39, 8.94], [6.27, 0.76, 9.8], [2.66, 3.18, 10.67], [4.47, 1.61, 11.21], [6.27, 0.07, 12.34], [4.46, 1.61, 13.48], [2.66, 3.18, 14.02], [6.27, 0.76, 14.89], [4.47, 2.39, 15.75], [4.46, -0.02, 16.49], [6.25, 1.57, 17.32], [4.47, 3.18, 18.13], [4.47, 0.78, 18.91], [2.68, 2.38, 19.72], [4.47, 3.98, 20.53], [4.47, 1.56, 21.28], [2.68, 3.21, 22.13], [0.89, 7.2, 2.56], [2.68, 5.56, 3.4], [2.68, 7.98, 4.15], [0.89, 6.38, 4.97], [2.68, 4.78, 5.78], [2.68, 7.18, 6.55], [4.47, 5.57, 7.37], [2.68, 3.97, 8.18], [2.68, 6.37, 8.92], [4.47, 4.73, 9.77], [0.91, 7.17, 10.63], [2.7, 5.59, 11.2], [4.47, 4.03, 12.34], [2.7, 5.59, 13.48], [0.9, 7.17, 14.05], [4.47, 4.73, 14.91], [2.68, 6.38, 15.76], [2.68, 3.97, 16.5], [4.47, 5.57, 17.32], [2.68, 7.18, 18.13], [2.68, 4.78, 18.9], [0.89, 6.38, 19.72], [2.68, 7.98, 20.53], [2.68, 5.56, 21.28], [0.89, 7.2, 22.12], [6.26, 3.21, 2.56], [8.04, 1.56, 3.4], [8.04, 3.98, 4.15], [6.26, 2.38, 4.96], [8.04, 0.78, 5.77], [8.04, 3.18, 6.55], [9.83, 1.58, 7.35], [8.03, -0.03, 8.17], [8.04, 2.39, 8.93], [9.84, 0.73, 9.69], [6.28, 3.18, 10.67], [8.1, 1.58, 11.2], [9.84, -0.06, 12.34], [8.1, 1.58, 13.48], [6.27, 3.18, 14.01], [9.83, 0.73, 15.0], [8.04, 2.4, 15.75], [8.03, -0.03, 16.52], [9.83, 1.58, 17.34], [8.04, 3.18, 18.13], [8.04, 0.78, 18.91], [6.26, 2.38, 19.72], [8.04, 3.98, 20.53], [8.04, 1.56, 21.28], [6.26, 3.2, 22.13], [4.47, 7.2, 2.56], [6.26, 5.56, 3.4], [6.26, 7.98, 4.15], [4.47, 6.38, 4.96], [6.26, 4.78, 5.78], [6.26, 7.18, 6.55], [8.04, 5.57, 7.37], [6.26, 3.97, 8.18], [6.26, 6.39, 8.93], [8.04, 4.76, 9.77], [4.47, 7.17, 10.63], [6.25, 5.6, 11.21], [8.01, 4.15, 12.34], [6.24, 5.6, 13.48], [4.47, 7.17, 14.06], [8.04, 4.76, 14.91], [6.26, 6.39, 15.75], [6.26, 3.97, 16.51], [8.04, 5.57, 17.32], [6.26, 7.18, 18.13], [6.26, 4.78, 18.91], [4.47, 6.38, 19.72], [6.26, 7.98, 20.54], [6.26, 5.56, 21.28], [4.47, 7.2, 22.12], [8.04, 7.2, 2.56], [9.83, 5.56, 3.4], [9.83, 7.98, 4.15], [8.04, 6.38, 4.96], [9.83, 4.77, 5.78], [9.83, 7.18, 6.55], [11.62, 5.57, 7.36], [9.83, 3.97, 8.19], [9.82, 6.39, 8.93], [11.61, 4.76, 9.77], [8.02, 7.2, 10.67], [9.82, 5.66, 11.21], [11.65, 4.15, 12.34], [9.82, 5.66, 13.48], [8.02, 7.2, 14.01], [11.62, 4.76, 14.91], [9.82, 6.39, 15.76], [9.83, 3.97, 16.49], [11.62, 5.57, 17.32], [9.82, 7.18, 18.13], [9.83, 4.77, 18.9], [8.04, 6.38, 19.72], [9.83, 7.98, 20.53], [9.83, 5.56, 21.28], [8.04, 7.2, 22.13], [-0.9, 1.98, 12.34]], "top_of_the_easiest_route_A": [[-0.89, 3.9, 0.0], [0.89, 2.36, 1.13], [2.68, 0.77, 1.67], [2.68, 0.77, 23.01], [0.89, 2.36, 23.55], [2.68, 3.9, 0.0], [4.47, 2.36, 1.13], [6.26, 0.77, 1.67], [6.26, 0.77, 23.01], [4.47, 2.36, 23.55], [0.89, 7.9, 0.0], [2.68, 6.36, 1.13], [4.47, 4.77, 1.67], [4.47, 4.77, 23.01], [2.68, 6.36, 23.55], [6.26, 3.9, 0.0], [8.04, 2.36, 1.13], [9.83, 0.77, 1.67], [9.83, 0.77, 23.01], [8.04, 2.36, 23.55], [4.47, 7.9, 0.0], [6.26, 6.36, 1.13], [8.04, 4.77, 1.67], [8.04, 4.77, 23.01], [6.26, 6.36, 23.55], [8.04, 7.9, 0.0], [9.83, 6.36, 1.13], [11.62, 4.77, 1.67], [11.62, 4.77, 23.01], [9.83, 6.36, 23.55], [-0.89, 3.2, 2.56], [0.89, 1.57, 3.4], [0.9, 3.98, 4.16], [-0.89, 2.38, 4.96], [0.89, 0.78, 5.77], [0.89, 3.18, 6.56], [2.68, 1.59, 7.35], [0.9, -0.02, 8.16], [0.88, 2.41, 8.95], [2.69, 0.79, 9.71], [-0.78, 3.24, 10.86], [0.93, 1.45, 11.18], [2.71, -0.02, 12.35], [0.9, 1.41, 13.52], [-0.8, 3.23, 13.84], [2.69, 0.78, 14.98], [0.88, 2.4, 15.74], [0.9, -0.02, 16.53], [2.67, 1.58, 17.34], [0.89, 3.18, 18.12], [0.89, 0.78, 18.92], [-0.9, 2.38, 19.72], [0.89, 3.98, 20.53], [0.89, 1.56, 21.29], [-0.89, 3.2, 22.13], [2.68, 3.21, 2.56], [4.47, 1.57, 3.4], [4.47, 3.98, 4.16], [2.68, 2.39, 4.96], [4.48, 0.78, 5.77], [4.47, 3.18, 6.56], [6.27, 1.58, 7.38], [4.47, -0.02, 8.14], [4.46, 2.39, 8.93], [6.25, 0.76, 9.79], [2.58, 3.26, 10.78], [4.42, 1.65, 11.21], [6.19, 0.12, 12.34], [4.41, 1.65, 13.48], [2.54, 3.24, 13.85], [6.25, 0.76, 14.9], [4.45, 2.38, 15.76], [4.47, -0.02, 16.54], [6.26, 1.57, 17.31], [4.46, 3.18, 18.13], [4.47, 0.78, 18.92], [2.68, 2.38, 19.73], [4.47, 3.98, 20.53], [4.47, 1.57, 21.29], [2.68, 3.2, 22.13], [0.9, 7.2, 2.56], [2.68, 5.56, 3.4], [2.68, 7.98, 4.15], [0.9, 6.38, 4.96], [2.68, 4.77, 5.78], [2.68, 7.18, 6.55], [4.47, 5.56, 7.37], [2.67, 3.97, 8.2], [2.69, 6.39, 8.91], [4.48, 4.71, 9.77], [0.88, 7.18, 10.74], [2.8, 5.69, 11.19], [4.5, 4.06, 12.34], [2.78, 5.68, 13.5], [0.87, 7.17, 13.95], [4.47, 4.68, 14.9], [2.69, 6.38, 15.78], [2.66, 3.96, 16.47], [4.47, 5.56, 17.31], [2.68, 7.17, 18.14], [2.68, 4.77, 18.9], [0.89, 6.37, 19.73], [2.68, 7.98, 20.53], [2.68, 5.56, 21.28], [0.89, 7.2, 22.13], [6.26, 3.21, 2.56], [8.05, 1.57, 3.4], [8.05, 3.98, 4.16], [6.26, 2.38, 4.97], [8.05, 0.78, 5.78], [8.06, 3.18, 6.56], [9.84, 1.57, 7.37], [8.04, -0.03, 8.19], [8.08, 2.38, 8.95], [9.83, 0.73, 9.77], [6.26, 3.16, 10.66], [8.07, 1.61, 11.21], [9.84, -0.01, 12.34], [8.07, 1.6, 13.48], [6.26, 3.16, 14.03], [9.81, 0.72, 14.93], [8.07, 2.38, 15.74], [8.03, -0.04, 16.5], [9.83, 1.57, 17.32], [8.05, 3.17, 18.12], [8.04, 0.77, 18.91], [6.26, 2.38, 19.72], [8.04, 3.98, 20.53], [8.04, 1.56, 21.28], [6.26, 3.2, 22.12], [4.47, 7.2, 2.56], [6.26, 5.56, 3.4], [6.26, 7.98, 4.15], [4.47, 6.38, 4.96], [6.26, 4.77, 5.78], [6.26, 7.18, 6.54], [8.05, 5.57, 7.36], [6.27, 3.96, 8.18], [6.28, 6.37, 8.91], [8.06, 4.71, 9.77], [4.55, 7.15, 10.56], [6.29, 5.58, 11.2], [7.99, 4.04, 12.34], [6.28, 5.57, 13.49], [4.55, 7.13, 14.14], [8.05, 4.71, 14.92], [6.27, 6.36, 15.78], [6.26, 3.95, 16.51], [8.05, 5.56, 17.33], [6.25, 7.17, 18.14], [6.26, 4.77, 18.9], [4.47, 6.38, 19.72], [6.26, 7.98, 20.54], [6.26, 5.56, 21.28], [4.47, 7.2, 22.12], [8.05, 7.2, 2.56], [9.83, 5.56, 3.4], [9.84, 7.98, 4.15], [8.05, 6.38, 4.96], [9.84, 4.77, 5.78], [9.84, 7.18, 6.54], [11.62, 5.58, 7.36], [9.84, 3.97, 8.21], [9.81, 6.41, 8.91], [11.61, 4.85, 9.75], [7.98, 7.25, 10.6], [9.7, 5.72, 11.2], [11.62, 4.75, 12.33], [9.69, 5.7, 13.49], [7.98, 7.24, 14.08], [11.6, 4.84, 14.93], [9.8, 6.4, 15.77], [9.84, 3.97, 16.48], [11.61, 5.57, 17.33], [9.83, 7.17, 18.14], [9.83, 4.77, 18.91], [8.04, 6.38, 19.73], [9.83, 7.98, 20.54], [9.83, 5.56, 21.28], [8.04, 7.2, 22.13], [0.58, 2.9, 12.38]]}, "run_times": ["search for forms and paths on the learned potential PET-MAD, 10 runs (108 to 181 atoms): 3 to 410 s each on 8 vCPUs (AMD EPYC, Intel Xeon).", "search for forms and paths on the learned potential PET-MAD (181 atoms): 2,732 s on 16 vCPUs (AMD EPYC).", "r²SCAN relaxations of forms, paths and saddles in the DFT code, 8 runs (180 to 181 atoms): 245 to 1,297 s each on 16 vCPUs (AMD EPYC, Intel Xeon).", "r²SCAN single point, with a search for lower electronic states, in the DFT code, 9 runs (108 to 181 atoms): 36 to 71 s each on one H100.", "PBEsol stresses of the perfect crystal, for its lattice, in the DFT code (1 atoms): 4 s on 16 vCPUs (AMD EPYC).", "PBEsol single point, with a search for lower electronic states, in the DFT code, 4 runs (180 to 181 atoms): 460 to 1,090 s each on 16 vCPUs (AMD EPYC, Intel Xeon).", "RPBE stresses of the perfect crystal, for its lattice, in the DFT code (1 atoms): 5 s on 16 vCPUs (AMD EPYC).", "RPBE single point, with a search for lower electronic states, in the DFT code, 4 runs (180 to 181 atoms): 629 to 1,029 s each on 16 vCPUs (AMD EPYC, Intel Xeon).", "r²SCAN single point, with a search for lower electronic states, in the DFT code, 2 runs (108 to 180 atoms): 371 to 819 s each on 16 vCPUs (AMD EPYC).", "PBEsol single point, with a search for lower electronic states, in the DFT code (180 atoms): 27 s on one H200.", "RPBE single point, with a search for lower electronic states, in the DFT code (180 atoms): 30 s on one H200.", "r²SCAN relaxations of forms, paths and saddles in the DFT code, 3 runs (108 to 109 atoms): 204 to 756 s each on 8 vCPUs (AMD EPYC, Intel Xeon).", "PBEsol single point, with a search for lower electronic states, in the DFT code, 4 runs (108 to 109 atoms): 364 to 705 s each on 8 vCPUs (AMD EPYC, AMD EPYC 9755, Intel Xeon).", "RPBE single point, with a search for lower electronic states, in the DFT code, 4 runs (108 to 109 atoms): 389 to 786 s each on 8 vCPUs (AMD EPYC, AMD EPYC 9755)."]}